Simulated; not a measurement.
{"formula": "Hf4AlBi2", "space_group": "I4/mcm", "property": "Bader charges", "method": {"name": "r²SCAN, with Bader's analysis of the density", "program": "our DFT code", "known_error": "In our tests on over 100 crystals, our DFT code's and VASP's mean charges of an element differed by 0.01 e in the median, and by about 0.3 e at most, in perchlorates, where our DFT code's match a calculation with all the electrons."}, "notes": ["A Bader charge is not an oxidation state: in a salt it's usually smaller, and in an alloy it also counts how the atoms share the space.", "Our own script averages the atoms' charges, and gives any maximum of the density on a bond between two like atoms of a non-metal or metalloid to those atoms.", "Electrons between the atoms, as in an electride, count as an atom's unless the density has a maximum there.", "The values leave out spin–orbit coupling."], "caution": "The crystal's structure or ground state is in some doubt; see the notes after the results.", "values": {"mean_charges_e": {"Hf": 0.91, "Al": -1.19, "Bi": -1.22}, "mean_basin_volumes_Å3": {"Hf": 18.4, "Al": 18.8, "Bi": 34.9}}, "structure": {"cell": {"a": 11.053, "c": 5.315}, "sites": [["Hf", "16k", 0.0856, 0.2056, 0], ["Al", "4a", 0, 0, 0.25], ["Bi", "8h", 0.1391, 0.6391, 0]], "relaxed_in": "r²SCAN", "starting_structure": "a guess, made by putting other elements into another crystal's structure, and relaxing or resizing it with learned potentials"}, "ground_state": {"method": "r²SCAN", "program": "our DFT code", "energy_above_hull_meV_per_atom": 12, "magnetic_order": "ferromagnetic", "kind_of_order_is_decided_in_this_method": false}, "notes_on_the_results": {"notes": ["The remaining notes are on the crystal's structure and ground state.", "The magnetic order is undecided, since the lowest states are too close to rank with confidence. DFT often gives a metal weak moments that the real one lacks, so this one's may not be real."]}, "run_times": {"this_property": ["Our DFT code, r²SCAN single point with Bader charges (14 atoms, 320 k-points, spin-polarised): 81 s on 16 vCPUs (AMD EPYC)."]}}